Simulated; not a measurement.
{"title": "Diffusion of Cd through Mo₃Si, as an interstitial", "series": ["Cd in silicides, between the sites", "Guests in Mo₃Si, between the sites"], "method": "Plane-wave PAW DFT in our DFT code, in a neutral periodic cell of the ideal crystal, of fixed size, at 0 K, with no zero-point energy or spin–orbit coupling. The learned potential PET-MAD-S 1.6 proposed starting structures, and gives none of the values. r²SCAN relaxed them with quicker settings: a 2×2×2 k-mesh, a smearing of 0.2 eV, coarser grids, larger cores for a host's late metals, and plane waves that fade out around 390 eV. r²SCAN's energies are single points at those structures, on a 5×5×5 mesh (interpolated from a coarser one) with that cutoff at 450 eV and a search for lower electronic and magnetic states, and are extrapolated from a smearing of 0.1 eV to none. PBEsol, RPBE and optB86b-vdW gave single points on the coarse mesh, with spin only where r²SCAN has moments and with those structures stretched to each one's own lattice, and take r²SCAN's correction for the mesh.", "search": "The potential found 11 forms and tried 93 paths between them. r²SCAN then made 49 relaxations, screened the saddles that could matter by single points, and made 38 climbing-image elastic bands, from bent starts. No saddle's vibrations were calculated. The search lets the guest push out a host atom that stays near, but adds no other defect to the ideal crystal. This is diffusion through the perfect lattice, while in a real film grain boundaries are often much faster.", "definitions": "The migration barrier is the highest saddle of the lowest path found on which the guest can travel without end, over the defect's lowest form. The highest saddle over the guest's own element is the solution energy plus the barrier. The guest comes from hexagonal close-packed Cd. A relaxation volume is by how much the defect would swell a free crystal, and directions are on the conventional cell's three axes.", "known_errors": "Interstitials' barriers in compounds haven't been checked against measurements. In tests, a final mesh 1.6 times as dense moved 9 barriers by 0.01 eV on average (0.4% of their size, and 0.03 eV at most), and 21 vacancies' formation energies by 0.03 eV on average (1.4% of their size, and 0.13 eV at most). Cells of twice the size moved 14 barriers by 0.09 eV on average (3.0% of their size, and 0.39 eV at most), and 12 vacancies' formation energies by 0.07 eV on average (2.3% of their size, and 0.29 eV at most). VASP in our DFT code's place moved 7 barriers by 0.01 eV on average (0.3% of their size, and 0.02 eV at most), and 4 vacancies' formation energies by 0.01 eV on average (0.3% of their size, and 0.02 eV at most). The search can miss a lower path or form. Of 53 routes that a test searched again, twice as hard and with other potentials, 4 ended with a saddle or a resting form over 0.1 eV lower, and 2 with one that much higher, by up to 23% of the barrier. ", "doubts": ["Some of these results are doubtful; see the notes after them."], "host": {"name": "Mo₃Si", "structure": "Cr₃Si type (A15)", "space_group": "Pm-3n (223)", "r²SCAN lattice constants, Å": [4.884, 4.884, 4.884], "r²SCAN bulk modulus, GPa": 264, "supercell": "128 sites, at least 13.81 Å from their images", "formation energy, eV per atom": {"r²SCAN": -0.33, "PBEsol": -0.37, "RPBE": -0.31, "optB86b-vdW": -0.31}, "r²SCAN mean Bader charges, e": {"Mo": 0.21, "Si": -0.62}, "r²SCAN chemical potentials, in eV from the pure elements'": {"Mo-rich": {"Mo": 0.0, "Si": -1.32}, "Si-rich": {"Mo": -0.44, "Si": 0.0}}}, "values": {"migration barrier, eV": {"r²SCAN": 2.01, "PBEsol": 1.98, "RPBE": 2.01, "optB86b-vdW": 1.99}, "solution energy, eV": {"r²SCAN": 8.38, "PBEsol": 8.17, "RPBE": 7.88, "optB86b-vdW": 7.88}, "highest saddle over the guest's own element, eV": {"r²SCAN": 10.39, "PBEsol": 10.15, "RPBE": 9.89, "optB86b-vdW": 9.87}, "directions": "That barrier is for travel in all three dimensions.", "agreement": "r²SCAN, PBEsol, RPBE and optB86b-vdW put the migration barrier from 1.98 to 2.01 eV, a spread of 1% of r²SCAN's value."}, "rates": {"about": "Each is log₁₀ of a rate in s⁻¹, as ν exp(−E/kT) with that functional's energy. ν is 3.8 THz, the frequency in a sine-shaped well of the limiting hop's r²SCAN height, length and mass. That leaves out the entropy and the number of equivalent hops, which can add two or more decades, and an error of 0.1 eV is 0.75 decades at 400 °C.", "one interstitial's passages over the highest saddle": {"100 °C": {"r²SCAN": -14.6, "PBEsol": -14.2, "RPBE": -14.5, "optB86b-vdW": -14.3}, "400 °C": {"r²SCAN": -2.5, "PBEsol": -2.2, "RPBE": -2.5, "optB86b-vdW": -2.3}, "800 °C": {"r²SCAN": 3.1, "PBEsol": 3.3, "RPBE": 3.1, "optB86b-vdW": 3.2}}}, "the lowest form, in r²SCAN": {"form": "The guest is on a site of Si, 0.03 Å from its centre. Empty or shared site: Mo (2.8 Å from the guest). An atom of Si (2.5 Å from the guest) lies off the sites, 2.29 Å from an atom of Mo. An atom of Mo (3.7 Å from the guest) lies off the sites, 2.29 Å from an atom of Si.", "guest's nearest atoms' distances, Å": {"Si": [2.52], "Mo": [2.76, 2.77, 2.78, 2.78, 2.79, 2.79, 2.81, 2.84, 2.86, 2.88, 2.91]}, "guest's Bader charge, e": -0.33, "guest's Bader volume, Å³": 15.4, "guest's moment, μB": 0.0, "relaxation volume, Å³": 27.2, "atoms around the guest (x y z from it, Å)": "Si -1.26 -2.03 0.82; Mo 2.47 -0.02 -1.23; Mo 1.20 2.49 0.02; Mo 2.47 -0.02 1.26; Mo -0.03 1.22 -2.50; Mo -1.26 2.48 0.03; Mo -2.51 -0.08 -1.22; Mo 1.12 -2.57 -0.04; Mo -0.01 1.26 2.55; Mo -2.55 0.04 1.31; Mo 0.05 -1.23 -2.61; Mo 0.03 -1.19 2.65"}, "the highest saddle, in r²SCAN": {"on a hop in which": "an atom of Si moves 2.23 Å and the guest moves 2.11 Å", "guest's nearest atoms' distances, Å": {"Si": [2.18], "Mo": [2.42, 2.42, 2.42, 2.77, 2.77, 2.77]}, "guest's Bader charge, e": -0.59, "guest's Bader volume, Å³": 15.4, "guest's moment, μB": 0.0, "relaxation volume, Å³": 28.9, "atoms around the guest (x y z from it, Å)": "Si 1.25 1.27 -1.27; Mo 1.00 -0.53 2.14; Mo -0.54 -2.13 -1.00; Mo -2.14 1.00 0.52; Mo 0.80 2.00 1.73; Mo 2.00 -1.74 -0.81; Mo -1.74 0.81 -2.00; Si -1.69 -1.68 1.68; Mo 3.25 0.79 0.45; Mo 0.78 -0.46 -3.25; Mo -0.46 3.25 -0.79; Mo 0.78 -2.90 1.67; Mo -1.67 0.78 2.90; Mo -2.91 -1.67 -0.79"}, "path": {"about": "Energies here are r²SCAN's with the quicker settings, over form A, which is the lowest with the final ones. These hops can be repeated without end, and each round advances the guest by 2.44 Å along [0 0 1] on average.", "forms": {"A": {"energy, eV": 0.0, "form": "The guest is on a site of Si, 0.03 Å from its centre. Empty or shared site: Mo (2.8 Å from the guest). An atom of Si (2.5 Å from the guest) lies off the sites, 2.29 Å from an atom of Mo. An atom of Mo (3.7 Å from the guest) lies off the sites, 2.29 Å from an atom of Si."}, "B": {"energy, eV": 0.09, "form": "The guest is on a site of Si, 0.01 Å from its centre. Empty or shared site: Mo (2.7 Å from the guest). An atom of Si (2.5 Å from the guest) lies off the sites, 2.18 Å from an atom of Mo. An atom of Mo (3.2 Å from the guest) lies off the sites, 2.18 Å from an atom of Si."}, "C": {"energy, eV": 1.96, "form": "The guest lies off the sites, 1.72 Å from the nearest."}}, "hops": [{"from": "A", "to": "B", "in which": "an atom of Mo moves 0.57 Å", "top, eV": 0.1}, {"from": "B", "to": "C", "in which": "an atom of Si moves 2.23 Å and the guest moves 2.11 Å", "top, eV": 2.04}, {"from": "C", "to": "B", "in which": "an atom of Si moves 2.23 Å and the guest moves 2.11 Å", "top, eV": 2.04}, {"from": "B", "to": "A", "in which": "an atom of Mo moves 0.57 Å", "top, eV": 0.1}, {"from": "A", "to": "A", "in which": "an atom of Mo moves 2.17 Å and an atom of Si moves 1.61 Å", "top, eV": 1.27}]}, "notes_on_the_results": {"doubts": ["The search stopped with hops still untried that might give a lower path."]}, "run_times": ["r²SCAN relaxation of the perfect supercell, in our DFT code (128 atoms): 153 s on 16 vCPUs (Intel Xeon).", "r²SCAN single points at the full cutoff, on the fine mesh with a search for lower electronic states, and on the coarse mesh, in our DFT code, 5 runs (128 to 129 atoms): 41 to 45 s each on one H100.", "single points in PBEsol, RPBE, optB86b-vdW, in our DFT code, 2 runs (128 to 129 atoms): 12 to 42 s each on one H100.", "relaxations of a reference crystal or molecule in each functional, in our DFT code, 8 runs (1 to 8 atoms): 5 to 22 s each on 8 vCPUs (AMD EPYC, Intel Xeon 6975P-C, Intel Xeon Platinum 8488C).", "a search for forms and paths with the learned potential PET-MAD-S 1.6, which only proposes structures (129 atoms): 4,370 s on 8 vCPUs (AMD EPYC).", "a stretch of the search for the lowest path, which is many r²SCAN relaxations and elastic bands, in our DFT code (129 atoms): 2,088 s on one H100."]}